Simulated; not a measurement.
{"series": "Substitutional Cr at the basal ⟨a⟩ edge dislocation in hcp elements", "what_changes": "the host", "about": "These values are gathered from the members' own records, and the series may have further members that aren't given here. A pair of members is compared in the methods that have both. The methods disagree on it if two put it in opposite orders, each by more than any stated margin, and it's otherwise too close to tell if one is within that margin. Signs are counted likewise. A percentage is null where the mean size is within the margin. Agreement between methods doesn't show that they're right.", "quantities": [{"quantity": "the binding energy at the best place found, in eV (positive for attraction)", "methods_and_checks": ["Plane-wave PAW DFT, on periodic arrays of dislocations 1 to 4 nm apart. PBEsol relaxed the structures, or RPBE those of Fe, Co and Ni, and the other methods are single points. This kind of calculation narrowly missed its check against measurements. r²SCAN gave 9 of 13 bindings within a factor of 1.5 (median error 18%), while H in Al, N in Fe, O in Ta and Ag in Al were 36 to 70% too weak. Differences between like cases had 13 of 16 signs right, but a median error of 53%, where 50% was allowed. That covers only the hosts Al, Fe, Ni, Cu, Ag, Ta and W."], "members": [{"member": "Co", "note": "Its record lists doubts.", "RPBE": -0.01, "r²SCAN": -0.02}, {"member": "Ru"}]}]}